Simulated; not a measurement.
{"material": "Fm-3m Au(111) on Pnna BiTaO₄(010)", "family": "metals on semiconductors and insulators", "design": {"substrate": "BiTaO4", "film": "Au", "fit": 1}, "method": "One abrupt interface between two stoichiometric slabs in vacuum, at 0 K, with the film strained to the substrate. Indices are on the axes of each space group's standard setting. Each crystal was relaxed beforehand in r²SCAN+rVV10 in VASP. The learned potential PET-MAD ranked its faces and endings, and with D3 chose the arrangement, and but for magnetic metals and some other magnets set the film's thinning and inner displacements and each slab's far face, which DFT holds as they are. r²SCAN+rVV10 in our DFT code (PAW, 480 eV, dipole correction) relaxed up to 6 Å on each side of the interface, and the same atoms of each slab alone, for up to three pairs of endings. The values are those of the pair with the highest work of separation less the cost of its two cuts, which is the potential's less what the bare slabs gain in DFT. Band edges are those of the unstrained bulk crystals in HSE06, plus any spin–orbit shift from r²SCAN in VASP, lined up by the atoms' potentials in each slab's middle, and followed to the interface along any field there.", "check_against_measurements": {"summary": "The barriers were compared with published measurements on 249 pairs, whatever face was measured and with a pair's two barriers related by its measured gap, and were 0.45 eV off for electrons and 0.53 for holes (root mean square), with the largest misses on wide gaps. Their differences between two substrates under one metal beat predicting none, though for electrons only narrowly without the gaps of over 5 eV, but those between two metals on one substrate didn't: they were 0.44 eV off against 0.38, though 70% of those measured at 0.2 eV or more had the right sign. The works were compared with those of 62 pairs, mostly from liquid drops on ceramics or glass and then raised by 28% (the median by which the solid metals' calculated surface energies exceed their liquids' measured surface tensions), and were 0.76 J/m² too high on average, most of all on nitrides, SiC and diamond, and their differences were worse than predicting none (1.04 against 0.54 J/m²). The dipole is unchecked. Where two metals' barriers were calculated to differ by 0.65 eV or more, the measured difference was typically a third of that, so a ranking of metals is the calculation's, and may not hold in real contacts. The 25 electron barriers that were calculated at 0.6 eV or less, with 1.5 eV or more for holes, were 0.5 eV too low on average. About a fifth of the library was added after this comparison: most of its magnets, ordered alloys and semimetals, every crystal of over 24 atoms, and those with Pr, Nd or a noble gas. Eleven electron barriers with those metals, seven of them Cr's, were then 0.77 eV off, or 0.43 without Cr on BN, which was 2.2 eV too low. Three more were stopped unfinished.", "properties": {"electron barrier": {"bar": "missed, with an error in a change of substrate of 0.63 eV, against a bar of 0.40 and 1.31 for predicting no change", "least_change_taken_as_resolved": "0.65 eV"}, "hole barrier": {"bar": "missed, with an error in a change of substrate of 0.80 eV, against a bar of 0.40 and 1.71 for predicting no change", "least_change_taken_as_resolved": "0.8 eV"}}, "failed": {"a barrier's change between two metals on one substrate": "an error of 0.44 eV, against a bar of 0.40 and 0.38 for predicting no change", "work of separation": "an error in a change of 1.04 J/m², against a bar of 0.45 and 0.54 for predicting no change"}}, "warnings": ["Nothing tests how far the two crystals would react in time, or whether this interface could be grown. Other faces, endings or oxygen contents can give very different values."], "caution": "Some of these results are doubtful; see the notes after them.", "substrate": {"formula": "BiTaO4", "space_group": "Pnna", "lattice_lengths_A": [5.634, 11.756, 4.963], "face": "(010)", "cells_in_the_ending": 1, "outer_planes_before_relaxing": "Bi, O₂ at 1.1 Å, O₂ at 2.3 Å, Ta₂ at 2.9 Å (the cut goes through a plane of Bi₂, and leaves it partly filled, with Bi)", "on_the_relaxed_bare_face": "each element's outermost atom lies at a depth of 0.0 Å for Bi, 0.4 Å for O and 2.2 Å for Ta", "hse06_gap_eV": 4.21, "r2scan_rvv10_gap_without_spin_orbit_coupling_eV": 3.47, "spin_orbit_coupling_included": true, "bare_ionisation_energy_eV": 5.96, "bare_electron_affinity_eV": 1.75}, "film": {"formula": "Au", "space_group": "Fm-3m", "lattice_lengths_A": [4.112, 4.112, 4.112], "face": "(111)", "cells_in_the_ending": 1, "outer_planes_before_relaxing": "Au, Au at 2.4 Å", "note": "The lattice lengths are the unstrained crystal's, and the bare levels the strained film's.", "bare_work_function_eV": 5.28}, "fit": "4 cells of Au(111) on 1 of BiTaO₄(010), with [1-21] along [001], in 28.0 Å² and 68 atoms; the film is strained by −1.4% and −3.1% in the plane and +3.1% along its normal", "values": {"electron_barrier_eV": 2.63, "hole_barrier_eV": 1.58, "work_of_separation_J_per_m2": 0.47, "shortest_distance_across_A": 3.2, "interface_dipole_eV": 0.9}, "standard_errors": {}, "definitions": {"electron_barrier_eV": "The substrate's conduction edge less the Fermi level.", "hole_barrier_eV": "The Fermi level less the substrate's valence edge.", "work_of_separation_J_per_m2": "The energy to part the interface into two relaxed slabs, with the film still strained.", "shortest_distance_across_A": "The shortest distance between an atom of the substrate and one of the film.", "interface_dipole_eV": "How far joining raises the film's levels against the substrate's, from where a common vacuum level puts them."}, "search": ["the learned potential PET-MAD, with D3's dispersion, relaxed 32 placings, and has a work of separation of 0.46 J/m² for this one", "BiTaO₄ ends, before relaxing and in one cell of its face, in Bi, O₂ at 1.1 Å, O₂ at 2.3 Å, Ta₂ at 2.9 Å (the cut goes through a plane of Bi₂, and leaves it partly filled, with Bi)"], "other_endings": [], "bonding": "shortest distance across 3.20 Å (Au–Bi, the film's atom first); contacts within 1.17 times their covalent radii and 0.7 Å of both atoms' shortest: Au–Bi 10.7 per nm² at 3.20–3.27 Å", "structure": {"cell_A": [[4.963, 0.0, 0.0], [0.0, 5.634, 0.0], [0.0, 0.0, 48.0]], "symbols": "Bi O O O O Ta Ta O O O O Bi Bi O O O O Ta Ta O O O O Bi Bi O O O O Ta Ta O O O O Bi Bi O O O O Ta Ta O O O O Bi Au Au Au Au Au Au Au Au Au Au Au Au Au Au Au Au Au Au Au Au", "substrate_atoms": 48, "positions_from_the_learned_potential_A": [[3.58, 4.12, 6.51], [0.3, 5.0, 7.24], [4.35, 2.3, 7.09], [2.44, 0.7, 8.34], [2.58, 3.68, 8.32], [3.71, 1.94, 8.9], [1.13, 4.87, 8.98], [4.94, 0.69, 9.66], [0.06, 3.45, 9.61], [2.02, 5.13, 10.76], [2.87, 2.34, 10.66], [3.6, 4.23, 11.86], [1.36, 1.41, 11.86], [2.92, 0.49, 13.0], [2.04, 3.31, 13.0], [4.93, 4.84, 14.15], [0.04, 2.02, 14.15], [1.24, 3.58, 14.8], [3.72, 0.76, 14.8], [2.52, 4.84, 15.44], [2.45, 2.02, 15.44], [4.52, 0.49, 16.59], [0.44, 3.31, 16.59], [3.84, 4.23, 17.74], [1.12, 1.41, 17.74], [0.44, 5.14, 18.88], [4.52, 2.33, 18.88], [2.45, 0.79, 20.03], [2.52, 3.61, 20.03], [3.72, 2.05, 20.68], [1.24, 4.87, 20.68], [0.04, 0.79, 21.32], [4.93, 3.61, 21.32], [2.04, 5.14, 22.47], [2.92, 2.33, 22.47], [3.6, 4.23, 23.62], [1.36, 1.41, 23.62], [2.95, 0.49, 24.71], [2.06, 3.32, 24.8], [4.75, 4.62, 25.91], [0.15, 1.9, 25.88], [1.24, 3.57, 26.64], [3.85, 0.66, 26.5], [2.25, 5.07, 27.21], [2.58, 2.04, 27.1], [4.57, 0.44, 28.27], [0.64, 3.07, 28.38], [1.49, 1.14, 28.82], [4.02, 5.26, 41.49], [2.37, 5.26, 38.97], [3.2, 1.04, 36.52], [4.02, 5.27, 34.07], [2.37, 5.28, 31.57], [4.02, 2.44, 41.49], [2.37, 2.44, 38.97], [3.2, 3.86, 36.52], [4.02, 2.46, 34.07], [2.37, 2.5, 31.57], [1.54, 1.03, 41.49], [4.85, 1.03, 38.97], [0.72, 2.45, 36.52], [1.54, 1.05, 34.07], [4.82, 1.07, 31.61], [1.54, 3.85, 41.49], [4.85, 3.85, 38.97], [0.72, 5.26, 36.52], [1.53, 3.87, 34.06], [4.84, 3.88, 31.5]], "relaxed_positions_A": [[3.58, 4.12, 6.51], [0.3, 5.0, 7.24], [4.35, 2.3, 7.09], [2.44, 0.7, 8.34], [2.58, 3.68, 8.32], [3.71, 1.94, 8.9], [1.13, 4.87, 8.98], [4.94, 0.69, 9.66], [0.06, 3.45, 9.61], [2.02, 5.13, 10.76], [2.87, 2.34, 10.66], [3.6, 4.23, 11.86], [1.36, 1.41, 11.86], [2.92, 0.49, 13.0], [2.04, 3.31, 13.0], [4.93, 4.84, 14.15], [0.04, 2.02, 14.15], [1.24, 3.58, 14.8], [3.72, 0.76, 14.8], [2.52, 4.84, 15.44], [2.45, 2.02, 15.44], [4.52, 0.49, 16.59], [0.44, 3.31, 16.59], [3.84, 4.23, 17.74], [1.12, 1.41, 17.74], [0.44, 5.14, 18.88], [4.52, 2.33, 18.88], [2.45, 0.79, 20.03], [2.52, 3.61, 20.03], [3.72, 2.05, 20.68], [1.24, 4.87, 20.68], [0.04, 0.79, 21.32], [4.93, 3.61, 21.32], [2.04, 5.14, 22.47], [2.92, 2.33, 22.47], [3.6, 4.23, 23.62], [1.36, 1.41, 23.62], [2.95, 0.49, 24.72], [2.07, 3.32, 24.82], [4.74, 4.61, 25.93], [0.16, 1.88, 25.92], [1.24, 3.56, 26.65], [3.84, 0.65, 26.51], [2.23, 5.08, 27.22], [2.59, 2.04, 27.13], [4.55, 0.42, 28.29], [0.65, 3.07, 28.4], [1.48, 1.13, 28.81], [4.04, 5.26, 41.42], [2.39, 5.26, 38.9], [3.22, 1.04, 36.45], [4.01, 5.25, 34.03], [2.33, 5.24, 31.58], [4.04, 2.44, 41.42], [2.39, 2.44, 38.9], [3.22, 3.85, 36.45], [4.02, 2.45, 34.04], [2.34, 2.45, 31.59], [1.56, 1.03, 41.42], [4.87, 1.03, 38.9], [0.73, 2.44, 36.45], [1.54, 1.03, 34.05], [4.79, 1.03, 31.61], [1.56, 3.85, 41.42], [4.87, 3.85, 38.9], [0.73, 5.26, 36.45], [1.52, 3.85, 34.03], [4.82, 3.84, 31.46]], "largest_force_eV_per_A": 0.013}, "notes_on_the_results": {"known_limit": "Against measurements of liquid metals on crystals with a gap, this method's works of separation did worse than predicting no change. They are those of ideal, clean faces, and can be many times the measured ones, above all on diamond, SiC and nitrides. ", "warnings": ["BiTaO₄'s bare levels, and so the dipole, are those of its partly filled plane, and may be far from a real surface's. So may the line-up, where the crystals hardly bond."]}, "run_times": ["structure search with the learned potential PET-MAD and D3 (68 atoms): 152 s on 16 vCPUs (Intel Xeon).", "r²SCAN+rVV10 potentials and edges of a bulk crystal in our DFT code (24 atoms): 6 s on 16 vCPUs (AMD EPYC).", "HSE06 band edges of a bulk crystal in our DFT code (24 atoms): 16 s on 60 vCPUs (AMD EPYC).", "r²SCAN+rVV10 relaxation of a slab in our DFT code, 3 runs (20 to 68 atoms): 33 to 360 s each on 16 vCPUs (AMD EPYC).", "r²SCAN+rVV10 single point of a slab in our DFT code, 3 runs (20 to 68 atoms): 36 to 151 s each on 16 vCPUs (AMD EPYC)."]}